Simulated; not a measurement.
{"subject": "Segregation of Al to the Σ5 (310)[001] symmetric tilt boundary of W (bcc)", "series": ["Guests at the Σ5 (310)[001] symmetric tilt boundary of W (bcc), in which the guest changes", "Al at the grain boundaries of W (bcc), in which the boundary changes", "Al at the Σ5 (310)[001] symmetric tilt boundary of bcc metals, in which the host changes"], "method": "Plane-wave PAW r²SCAN, at a cutoff of 330 eV, with no spin–orbit coupling, zero-point energy or entropy. The periodic cell has 130 sites and one guest for every 0.79 nm² of the boundary, 9.4 Å from its images. Its size is fixed, and its second boundary, whose atoms are held, is 13.3 Å away. The learned potential PET-MAD proposed forms at the boundary from 19 starts. r²SCAN relaxed 5 of those forms, mostly the likeliest to be lowest. The perfect crystal, in a cell of 128 sites, was searched likewise. The starts had the guest both on sites and in holes, and an atom that it replaces goes to the perfect crystal. A guest beside a vacancy wasn't tried, and a large one may lie lower there. Relaxations ran to 0.015 eV/Å, looser than the program's default, on 5 k-points with a Gaussian smearing of 0.25 eV. Each energy is a single point on 26 k-points, at a smearing of 0.15 eV, with a search for lower electronic states, extrapolated to no smearing. In those the program solves a few k-points and interpolates to the rest, which isn't its default, and the search's trials take a coarser mesh. The other cells' meshes are about as dense. The other methods are such single points on r²SCAN's lowest structures, scaled to their own volume of W: PBEsol (330 eV, lengths × 0.9952) and RPBE (330 eV, lengths × 1.0091). Neighbours are an element's atoms up to 1.25 times as far as its nearest. A segregation energy is a form's energy less that of the guest's lowest form in the perfect crystal, so a negative one means that the boundary binds it. Whether the guest would dissolve or precipitate isn't tested.", "known_errors": "In our tests on 14 cases in metals, twice the area moved the lowest segregation energy by 0.04 eV on average (6% of the mean size, and at most 0.20 eV), and the change in the work of separation by 0.05 eV on average (5% of the mean size, and at most 0.39 eV). Harder searches on other potentials found a form over 0.05 eV lower, in the bulk or at the boundary, in none of 40 random cases, and on the faces in 1 of 40.", "lab_check": "This sort missed its lab check, of segregation energies in metals. Differences between guests' enthalpies in one metal were off by 0.43 eV, or 139% of their measured size. The median of three of our higher-energy boundaries stood for a polycrystal. Ours is the lowest site's energy at 0 K, while a measurement is made hot, and averages over many sites.", "clean_boundary": {"method": "r²SCAN", "crystal": "bcc", "sigma": 5, "disorientation_deg": 36.87, "energy_J_m2": 2.387, "excess_volume_A": 0.31, "work_of_separation_J_m2": 5.77, "roomiest_hole_radius_A": 2.23, "roomiest_hole_radius_in_the_bulk_A": 1.77, "repeat_in_coincidence_cells": 1, "found_by": "A search of 2,115 trials on interatomic potentials, ranked by the learned PET-MAD, varied the grains' slide, the boundary's number of atoms and its repeat, at the crystal's composition. r²SCAN relaxed the lowest candidates, and this is the lowest of those that ended soundly, or the simplest that ties with it."}, "in_the_perfect_crystal": [{"form": "in place of W", "r²SCAN": {"site_without_the_guest": {"neighbours": "14 W at a mean 2.92 Å", "Voronoi_volume_A3": 15.9}, "guest_to_neighbours_A": {"W": [2.77, 2.77, 2.77, 2.77, 2.77, 2.77, 2.77, 2.77, 3.13, 3.13, 3.13, 3.13, 3.14, 3.14]}, "guest_Voronoi_volume_A3": 16.1, "largest_move_of_the_host_A": 0.04, "guest_Bader_charge_e": 1.59}}], "at_the_boundary": [{"form": "in place of W, 1.2 Å from the plane", "such_places_per_nm2": 12.6, "r²SCAN": {"site_without_the_guest": {"neighbours": "11 W at a mean 2.89 Å", "Voronoi_volume_A3": 16.9}, "guest_to_neighbours_A": {"W": [2.59, 2.66, 2.68, 2.71, 2.73, 2.74, 3.02, 3.03, 3.05, 3.06]}, "guest_Voronoi_volume_A3": 16.8, "largest_move_of_the_host_A": 0.06, "guest_Bader_charge_e": 1.58, "segregation_energy_eV": -0.42}}, {"form": "in place of W, on the plane (the roomiest site)", "such_places_per_nm2": 6.3, "r²SCAN": {"site_without_the_guest": {"neighbours": "14 W at a mean 3.03 Å", "Voronoi_volume_A3": 18.0}, "guest_to_neighbours_A": {"W": [2.67, 2.67, 2.72, 2.72, 3.02, 3.02, 3.14, 3.14, 3.15, 3.15, 3.15, 3.15]}, "guest_Voronoi_volume_A3": 18.1, "largest_move_of_the_host_A": 0.04, "guest_Bader_charge_e": 1.4, "segregation_energy_eV": -0.06}}, {"form": "in place of W, 2.1 Å from the plane", "such_places_per_nm2": 12.6, "r²SCAN": {"site_without_the_guest": {"neighbours": "13 W at a mean 2.92 Å", "Voronoi_volume_A3": 16.5}, "guest_to_neighbours_A": {"W": [2.72, 2.72, 2.73, 2.74, 2.76, 2.79, 2.82, 3.06, 3.09, 3.1, 3.12, 3.13, 3.18]}, "guest_Voronoi_volume_A3": 16.6, "largest_move_of_the_host_A": 0.07, "guest_Bader_charge_e": 1.36, "segregation_energy_eV": -0.05}}, {"form": "in place of W, 3.2 Å from the plane (the tightest site)", "such_places_per_nm2": 12.6, "r²SCAN": {"site_without_the_guest": {"neighbours": "13 W at a mean 2.90 Å", "Voronoi_volume_A3": 15.9}, "guest_to_neighbours_A": {"W": [2.72, 2.74, 2.74, 2.76, 2.78, 2.78, 2.78, 2.79, 3.1, 3.1, 3.11, 3.15, 3.17, 3.36]}, "guest_Voronoi_volume_A3": 16.1, "largest_move_of_the_host_A": 0.05, "guest_Bader_charge_e": 1.55, "segregation_energy_eV": 0.14}}, {"form": "interstitial, on the plane", "such_places_per_nm2": 6.3, "r²SCAN": {"nearest_site_of_the_clean_cell_A": 2.06, "guest_to_neighbours_A": {"W": [2.4, 2.4, 2.49, 2.49, 2.54, 2.54, 2.55, 2.55]}, "guest_Voronoi_volume_A3": 12.8, "largest_move_of_the_host_A": 0.36, "guest_Bader_charge_e": 1.79, "segregation_energy_eV": 0.84}}], "lowest_form": {"segregation_energy_eV": {"r²SCAN": -0.42, "PBEsol": -0.36, "RPBE": -0.36}, "agreement": "The methods agree on the sign. In r²SCAN, PBEsol and RPBE the boundary binds the guest. They span 0.06 eV, or 14% of the largest."}, "cohesion": {"method": "The cell is parted at the weakest cut that was found for the clean boundary (others may be as weak) by 13 Å of vacuum, with a dipole correction, and relaxed. The change in the work of separation is the guest's energy on the faces less that in its lowest form at the boundary (Rice and Wang's measure), so a positive one strengthens it and a negative one embrittles it. This is ideal brittle parting, with no plasticity, and it matters only as far as the guest gathers there. r²SCAN relaxed 3 of the potential's forms on the faces.", "lab_check": "This sort passed its lab check, of the sign of a guest's effect on cohesion in metals. Most of those measurements are loose, and the size of the change is unchecked.", "with_the_guest_in_its_lowest_form_on_or_just_under_either_face": {"form": "in place of W, in the outermost plane of a face", "r²SCAN": {"site_without_the_guest": {"neighbours": "8 W at a mean 2.87 Å"}, "guest_to_neighbours_A": {"W": [2.69, 2.69, 2.72, 2.72, 3.04, 3.13, 3.14, 3.17]}, "largest_move_of_the_host_A": 0.08, "guest_Bader_charge_e": 0.88, "change_in_work_function_eV": 0.01, "segregation_energy_eV": -2.04}, "change_in_work_of_separation_eV_per_guest": {"r²SCAN": -1.62, "PBEsol": -1.61, "RPBE": -1.48}, "at_this_coverage": {"r²SCAN": {"J_m2": -0.33, "percent_of_the_clean_work": -5.7}}, "agreement": "The methods agree on the sign. In r²SCAN, PBEsol and RPBE it lowers the work of separation of the boundary. They span 0.14 eV, or 9% of the largest."}, "with_the_guest_left_where_that_cut_finds_it": "the same form"}, "structure": {"about": "The lowest form at the boundary, relaxed in r²SCAN, in Å, from the guest outwards. The boundary is normal to z.", "cell": [[7.922, 5.011, 0.0], [-7.922, 5.011, 0.0], [0.0, 0.0, 26.677]], "atoms": "Al 0.00 0.00 0.00; W -0.61 -0.07 2.51; W 1.61 0.98 -1.87; W -1.59 0.99 -1.91; W 1.30 1.97 1.32; W -1.58 -2.06 -0.86; W 1.59 -2.06 -0.85; W 0.02 -1.03 -2.84; W -1.86 2.01 1.30; W 0.01 2.93 -0.84; W -3.06 -0.03 0.04; W 3.24 -0.05 0.06; W -0.27 -3.03 1.27; W 2.55 -0.05 2.53; W 1.03 -2.06 3.44; W 0.02 1.97 -3.88; W 2.89 -3.01 1.30; W -3.15 -1.05 -2.89; W -3.16 2.97 -0.86; W 3.19 -1.05 -2.88; W 3.18 2.96 -0.85; W 0.02 -4.04 -1.87; W -2.14 -2.05 3.42; W -3.82 -0.06 2.51; W -0.56 2.96 3.44; W 1.01 0.96 4.45; W -2.14 0.96 4.43; W 4.48 1.98 1.30; W -1.56 -0.04 -4.88; W 1.61 -0.03 -4.87; W -1.56 3.97 -2.88; W 1.61 3.97 -2.88; W -1.56 -3.04 -3.87; W 1.60 -3.04 -3.88; W -4.74 0.98 -1.87; W 4.77 0.98 -1.87; W 2.60 2.95 3.43; W -3.15 1.97 -3.88; W 3.19 1.97 -3.87; W -0.57 -1.05 5.46; W 4.20 -2.06 3.44; W -0.57 -4.04 4.45; W 2.60 -1.06 5.47; W 4.19 0.97 4.45; W 0.03 -2.04 -5.87; W 5.71 -0.05 2.52; W -6.24 -0.05 0.06; W 6.42 -0.05 0.06; W -3.73 -1.05 5.46; W -0.57 1.96 6.45; W -1.56 2.97 -5.88; W 1.61 2.97 -5.88; W -4.73 -0.04 -4.87; W 4.78 -0.03 -4.87; W 1.02 3.96 5.46; W 0.03 0.97 -6.88; W 0.03 4.98 -4.87; W -3.14 -2.04 -5.89; W -5.32 0.97 4.45; W 3.19 -2.04 -5.89; W 1.01 -3.05 6.45; W 2.60 1.96 6.45; W -6.98 -0.05 2.52; W -2.15 -3.05 6.45; W 1.01 -0.04 7.45; W -3.14 0.97 -6.88; W 3.20 0.97 -6.88; W -3.74 1.96 6.45; W -2.15 -0.04 7.44; W 5.77 -1.06 5.46; W -1.55 -1.03 -7.87; W 1.62 -1.03 -7.87; W 4.18 -0.04 7.45; W -0.57 -2.05 8.46; W 0.03 3.98 -7.87; W 1.01 2.96 8.46; W 2.60 -2.05 8.46; W -5.32 -0.04 7.45; W -2.16 2.96 8.46; W -1.55 1.96 -8.88; W -4.72 -1.03 -7.87; W 1.62 1.96 -8.88; W 4.78 -1.03 -7.87; W -6.31 0.97 -6.88; W 0.03 -3.05 -8.88; W 6.36 0.97 -6.88; W -3.74 -2.05 8.46; W -0.57 0.96 9.46; W 2.60 0.96 9.46; W 0.02 -0.03 -9.90; W -3.74 0.96 9.46; W -4.72 1.96 -8.89; W 4.79 1.96 -8.88; W 1.01 -4.05 9.46; W -3.14 -0.03 -9.90; W 3.19 -0.03 -9.90; W 7.35 -0.04 7.45; W 1.01 -1.04 10.45; W -2.16 -1.04 10.45; W -1.48 -2.04 -10.82; W 5.77 0.96 9.46; W 1.69 -2.04 -10.82; W -0.58 3.97 10.45; W 0.10 2.97 -10.82; W 4.18 -1.04 10.45; W -3.07 2.97 -10.82; W 1.01 1.95 11.46; W -6.31 -0.03 -9.90; W 6.36 -0.03 -9.90; W -5.33 -1.04 10.45; W -2.16 1.95 11.46; W -0.58 -3.06 11.46; W -4.65 -2.04 -10.82; W 2.59 -3.06 11.46; W 1.31 0.93 -12.05; W -1.86 0.93 -12.05; W 4.18 1.95 11.46; W -0.57 -0.03 12.48; W -0.27 -4.08 -12.05; W 2.60 -0.03 12.48; W 4.48 0.93 -12.05; W -3.74 -0.03 12.48; W -5.03 0.93 -12.05; W 0.94 -2.04 -13.28; W -2.23 -2.04 -13.28; W -0.64 2.97 -13.28; W 5.77 -0.03 12.48; W 2.53 2.97 -13.28; W 4.11 -2.04 -13.28; W -6.91 -0.03 12.48"}, "run_times": ["relaxations with the learned potential PET-MAD, which propose the guest's sites, 3 runs (128 to 130 atoms): 66 to 97 s each on 16 vCPUs (AMD EPYC, Intel Xeon).", "r²SCAN relaxation, 16 runs (128 to 131 atoms): 111 to 832 s each on 8 vCPUs (AMD EPYC, AMD EPYC 9755, Intel Xeon).", "r²SCAN single point, with a search for lower electronic states, in the DFT code, 2 runs (128 to 130 atoms): 31 to 36 s each on one H200.", "r²SCAN single point, with a search for lower electronic states, in the DFT code, 8 runs (128 to 131 atoms): 433 to 2,648 s each on 16 vCPUs (AMD EPYC, AMD EPYC 9755, Intel Xeon).", "PBEsol stresses of the perfect crystal, for its lattice, in the DFT code (1 atoms): 4 s on 16 vCPUs (AMD EPYC).", "PBEsol single point, with a search for lower electronic states, in the DFT code, 2 runs (128 to 130 atoms): 134 to 461 s each on 16 vCPUs (AMD EPYC, Intel Xeon).", "PBEsol single point, with a search for lower electronic states, in the DFT code, 3 runs (128 to 130 atoms): 14 to 31 s each on one H200.", "RPBE stresses of the perfect crystal, for its lattice, in the DFT code (1 atoms): 5 s on 16 vCPUs (AMD EPYC).", "RPBE single point, with a search for lower electronic states, in the DFT code, 2 runs (128 to 130 atoms): 373 to 613 s each on 16 vCPUs (Intel Xeon, Intel Xeon Platinum 8124M).", "RPBE single point, with a search for lower electronic states, in the DFT code, 3 runs (128 to 130 atoms): 12 to 31 s each on one H200.", "PBEsol single point, with a search for lower electronic states, in the DFT code (130 atoms): 26 s on one H100.", "RPBE single point, with a search for lower electronic states, in the DFT code (130 atoms): 28 s on one H100."]}